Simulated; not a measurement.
{"formula": "Y2Au5Al8Si2", "space_group": "Cmmm", "property": "Bader charges", "method": {"name": "r²SCAN, with Bader's analysis of the density", "program": "our DFT code", "known_error": "In our tests on over 100 crystals, our DFT code's and VASP's mean charges of an element differed by 0.01 e in the median, and by about 0.3 e at most, in perchlorates, where our DFT code's match a calculation with all the electrons."}, "notes": ["Sites are numbered by element in the order of the structure's list, and are given only where an element's atoms differ by 0.05 e or more.", "A Bader charge is not an oxidation state: in a salt it's usually smaller, and in an alloy it also counts how the atoms share the space.", "Our own script averages the atoms' charges, and gives any maximum of the density on a bond between two like atoms of a non-metal or metalloid to those atoms.", "Electrons between the atoms, as in an electride, count as an atom's unless the density has a maximum there.", "The values leave out spin–orbit coupling."], "values": {"mean_charges_e": {"Y": 1.74, "Au": -3.42, "Al": 1.86, "Si": -0.61}, "charges_of_unlike_sites_e": {"Au1": -3.76, "Au2": -3.73, "Au3": -2.94, "Al1": 1.82, "Al2": 1.89, "Al3": 1.89, "Al4": 1.82}, "mean_basin_volumes_Å3": {"Y": 16.2, "Au": 36.3, "Al": 7.7, "Si": 21.1}}, "structure": {"cell": {"a": 4.201, "b": 36.169, "c": 4.185}, "sites": [["Y", "4i", 0, 0.2032, 0], ["Au", "2c", 0.5, 0, 0.5], ["Au", "4i", 0, 0.084, 0], ["Au", "4j", 0, 0.3324, 0.5], ["Al", "4i", 0, 0.3737, 0], ["Al", "4i", 0, 0.4576, 0], ["Al", "4j", 0, 0.0422, 0.5], ["Al", "4j", 0, 0.1267, 0.5], ["Si", "4j", 0, 0.2659, 0.5]], "relaxed_in": "r²SCAN", "starting_structure": "a guess, made by putting other elements into another crystal's structure, and relaxing or resizing it with learned potentials"}, "ground_state": {"method": "r²SCAN", "program": "our DFT code", "energy_above_hull_meV_per_atom": 1, "magnetic_order": "none"}, "run_times": {"this_property": ["Our DFT code, r²SCAN single point with Bader charges (17 atoms, 288 k-points): 21 s on 16 vCPUs (AMD EPYC)."]}}